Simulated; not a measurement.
{"series": "Competing phases: perovskite SrTiO₃ with 1 M for Ti in 4 formula units, stress-free", "what_changes": "M", "about": "These values are gathered from the members' own records, and the series may have further members that aren't given here. A pair of members is compared in the methods that have both. The methods disagree on it if two put it in opposite orders, each by more than any stated margin, and it's otherwise too close to tell if one is within that margin. Signs are counted likewise. A percentage is null where the mean size is within the margin. Agreement between methods doesn't show that they're right.", "quantities": [{"quantity": "its energy over the compounds into which it could split, in meV per formula unit", "methods_and_checks": ["DFT in VASP at 0 K, in small ordered cells, from structures that the learned potential PET-MAD proposed. Each functional has its own relaxations, but for HSE06, which is on the r²SCAN+rVV10 structures. For such cells it has no check against measurements. A doped cell is one arrangement in one shape of cell, either of which can decide the sign of a change."], "members": [{"member": "Hf", "r²SCAN+rVV10": 51.5, "PBEsol": 52.6, "LDA": 59.2, "HSE06": 50.9}, {"member": "Zr", "r²SCAN+rVV10": 60.2, "PBEsol": 56.7, "LDA": 65.8, "HSE06": 56.6}], "agreement": {"margin": 1.5, "all methods": {"on_each_member's_sign": {"agree": 2, "disagree": 0}, "on_each_pair's_order": {"agree": 1, "disagree": 0}}, "PBEsol against r²SCAN+rVV10": {"on_each_member's_sign": {"agree": 2, "disagree": 0}, "on_each_pair's_order": {"agree": 1, "disagree": 0}, "mean_difference": -1.2, "mean_absolute_difference_as_percent_of_the_mean_size": 4.1, "mean_absolute_difference_in_changes_between_members_as_percent_of_their_mean_size": 52.9}, "LDA against r²SCAN+rVV10": {"on_each_member's_sign": {"agree": 2, "disagree": 0}, "on_each_pair's_order": {"agree": 1, "disagree": 0}, "mean_difference": 6.65, "mean_absolute_difference_as_percent_of_the_mean_size": 11.9, "mean_absolute_difference_in_changes_between_members_as_percent_of_their_mean_size": 24.1}, "HSE06 against r²SCAN+rVV10": {"on_each_member's_sign": {"agree": 2, "disagree": 0}, "on_each_pair's_order": {"agree": 1, "disagree": 0}, "mean_difference": -2.1, "mean_absolute_difference_as_percent_of_the_mean_size": 3.8, "mean_absolute_difference_in_changes_between_members_as_percent_of_their_mean_size": 34.5}}}]}